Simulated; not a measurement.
{"series": "Pairs of an interstitial H with a defect on a site of O in bixbyite Y2O3, at the charge 0", "what_changes": "the partner", "about": "These values are gathered from the members' own records, and the series may have further members that aren't given here. A pair of members is compared in the methods that have both. The methods disagree on it if two put it in opposite orders, each by more than any stated margin, and it's otherwise too close to tell if one is within that margin. Signs are counted likewise. A percentage is null where the mean size is within the margin. Agreement between methods doesn't show that they're right.", "quantities": [{"quantity": "the relaxation volume, in Å³", "methods_and_checks": ["Plane-wave PAW DFT, from supercells' stresses, with each method on its own lattice. Against measurements, and as a share of their mean size, HSE06 missed the volumes of 12 dopants in Si, Ge, GaAs and diamond by 20% on average, the pressure shifts of 16 levels in Si, Ge, GaAs and InP by 19%, and the traceless dipoles of 6 defects in Si and diamond by 26%, with every clear sign right. Most of those levels' shifts are largely the band's own. No other host was checked, and so no oxide or nitride."], "members": [{"member": "F on a site of O", "HSE06": 4.0, "DD-r²SCAN": 3.8, "r²SCAN": 3.8}, {"member": "N on a site of O", "HSE06": 3.6, "DD-r²SCAN": 3.6, "r²SCAN": 3.6}], "agreement": {"margin": 0.7, "all methods": {"on_each_member's_sign": {"agree": 2, "disagree": 0}, "on_each_pair's_order": {"agree": 0, "disagree": 0, "too_close_to_tell": 1}}, "DD-r²SCAN against HSE06": {"on_each_member's_sign": {"agree": 2, "disagree": 0}, "on_each_pair's_order": {"agree": 0, "disagree": 0, "too_close_to_tell": 1}, "mean_difference": -0.1, "mean_absolute_difference_as_percent_of_the_mean_size": 2.6, "mean_absolute_difference_in_changes_between_members_as_percent_of_their_mean_size": null}, "r²SCAN against HSE06": {"on_each_member's_sign": {"agree": 2, "disagree": 0}, "on_each_pair's_order": {"agree": 0, "disagree": 0, "too_close_to_tell": 1}, "mean_difference": -0.1, "mean_absolute_difference_as_percent_of_the_mean_size": 2.6, "mean_absolute_difference_in_changes_between_members_as_percent_of_their_mean_size": null}}}]}